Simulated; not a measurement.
{"material": "I4/mcm Ir₃Si(001) on Fm-3m CaF₂(110)", "family": "metals on semiconductors and insulators", "design": {"substrate": "CaF2", "film": "Ir3Si", "fit": 1}, "method": "One abrupt interface between two stoichiometric slabs in vacuum, at 0 K, with the film strained to the substrate. Indices are on the axes of each space group's standard setting. Each crystal was relaxed beforehand in r²SCAN+rVV10 in VASP. The learned potential PET-MAD ranked its faces and endings, and with D3 chose the arrangement, and but for magnetic metals and some other magnets set the film's thinning and inner displacements and each slab's far face, which DFT holds as they are. r²SCAN+rVV10 in our DFT code (PAW, 480 eV, dipole correction) relaxed up to 6 Å on each side of the interface, and the same atoms of each slab alone, for up to three pairs of endings. The values are those of the pair with the highest work of separation less the cost of its two cuts, which is the potential's less what the bare slabs gain in DFT. Band edges are those of the unstrained bulk crystals in HSE06, plus any spin–orbit shift from r²SCAN in VASP, lined up by the atoms' potentials in each slab's middle, and followed to the interface along any field there.", "check_against_measurements": {"summary": "The barriers were compared with published measurements on 249 pairs, whatever face was measured and with a pair's two barriers related by its measured gap, and were 0.45 eV off for electrons and 0.53 for holes (root mean square), with the largest misses on wide gaps. Their differences between two substrates under one metal beat predicting none, though for electrons only narrowly without the gaps of over 5 eV, but those between two metals on one substrate didn't: they were 0.44 eV off against 0.38, though 70% of those measured at 0.2 eV or more had the right sign. The works were compared with those of 62 pairs, mostly from liquid drops on ceramics or glass and then raised by 28% (the median by which the solid metals' calculated surface energies exceed their liquids' measured surface tensions), and were 0.76 J/m² too high on average, most of all on nitrides, SiC and diamond, and their differences were worse than predicting none (1.04 against 0.54 J/m²). The dipole is unchecked. Where two metals' barriers were calculated to differ by 0.65 eV or more, the measured difference was typically a third of that, so a ranking of metals is the calculation's, and may not hold in real contacts. The 25 electron barriers that were calculated at 0.6 eV or less, with 1.5 eV or more for holes, were 0.5 eV too low on average. About a fifth of the library was added after this comparison: most of its magnets, ordered alloys and semimetals, every crystal of over 24 atoms, and those with Pr, Nd or a noble gas. Eleven electron barriers with those metals, seven of them Cr's, were then 0.77 eV off, or 0.43 without Cr on BN, which was 2.2 eV too low. Three more were stopped unfinished.", "properties": {"electron barrier": {"bar": "missed, with an error in a change of substrate of 0.63 eV, against a bar of 0.40 and 1.31 for predicting no change", "least_change_taken_as_resolved": "0.65 eV"}, "hole barrier": {"bar": "missed, with an error in a change of substrate of 0.80 eV, against a bar of 0.40 and 1.71 for predicting no change", "least_change_taken_as_resolved": "0.8 eV"}}, "failed": {"a barrier's change between two metals on one substrate": "an error of 0.44 eV, against a bar of 0.40 and 0.38 for predicting no change", "work of separation": "an error in a change of 1.04 J/m², against a bar of 0.45 and 0.54 for predicting no change"}}, "known_limit": "Against measurements of liquid metals on crystals with a gap, this method's works of separation did worse than predicting no change. They are those of ideal, clean faces, and can be many times the measured ones, above all on diamond, SiC and nitrides. Our DFT code often warns that a k-mesh, which is shifted off Γ, lacks the crystal's symmetry. For 107 bulk crystals with that warning, the HSE06 gaps were within 0.1 eV of VASP's. Its effect on the slabs is untested.", "warnings": ["Nothing tests how far the two crystals would react in time, or whether this interface could be grown. Other faces, endings or oxygen contents can give very different values."], "substrate": {"formula": "CaF2", "space_group": "Fm-3m", "lattice_lengths_A": [5.427, 5.427, 5.427], "face": "(110)", "cells_in_the_ending": 1, "outer_planes_before_relaxing": "CaF₂, CaF₂ at 1.9 Å", "on_the_relaxed_bare_face": "each element's outermost atom lies at a depth of 0.0 Å for F and 0.2 Å for Ca", "hse06_gap_eV": 9.49, "r2scan_rvv10_gap_without_spin_orbit_coupling_eV": 7.94, "spin_orbit_coupling_included": false, "bare_ionisation_energy_eV": 8.78, "bare_electron_affinity_eV": -0.71}, "film": {"formula": "Ir3Si", "space_group": "I4/mcm", "lattice_lengths_A": [5.228, 5.228, 7.962], "face": "(001)", "cells_in_the_ending": 1, "outer_planes_before_relaxing": "Ir₄, Ir₂Si₂ at 2.0 Å", "on_the_relaxed_bare_face": "each element's outermost atom lies at a depth of 0.0 Å for Ir and 1.9 Å for Si", "note": "The lattice lengths are the unstrained crystal's, and the bare levels the strained film's.", "bare_work_function_eV": 5.3}, "fit": "3 cells of Ir₃Si(001) on 4 of CaF₂(110), with [110] along [1-10], in 83.3 Å² and 192 atoms; the film is strained by +3.8% and −2.1% in the plane and −0.6% along its normal", "values": {"electron_barrier_eV": 4.56, "hole_barrier_eV": 4.93, "work_of_separation_J_per_m2": 0.67, "shortest_distance_across_A": 2.25, "interface_dipole_eV": 1.45}, "standard_errors": {}, "definitions": {"electron_barrier_eV": "The substrate's conduction edge less the Fermi level.", "hole_barrier_eV": "The Fermi level less the substrate's valence edge.", "work_of_separation_J_per_m2": "The energy to part the interface into two relaxed slabs, with the film still strained.", "shortest_distance_across_A": "The shortest distance between an atom of the substrate and one of the film.", "interface_dipole_eV": "How far joining raises the film's levels against the substrate's, from where a common vacuum level puts them."}, "search": ["the learned potential PET-MAD, with D3's dispersion, relaxed 32 placings of 2 pairs of endings, and has a work of separation of 0.70 J/m² for this one", "CaF₂ ends, before relaxing and in one cell of its face, in CaF₂, CaF₂ at 1.9 Å", "Ir₃Si ends, before relaxing and in one cell of its face, in Ir₄, Ir₂Si₂ at 2.0 Å"], "other_endings": ["in the same DFT with Ir₃Si ending in Ir₂Si₂, Ir₄ at 2.0 Å, which ranks 0.10 J/m² behind: electron barrier 4.22 eV, hole barrier 5.27 eV, dipole +1.47 eV and work of separation 0.54 J/m², with a bare work function of 4.98 eV for Ir₃Si and Ir–F nearest across (its joined cell's furthest atom, of Ir, moved 0.63 Å)"], "bonding": "shortest distance across 2.25 Å (Ir–F, the film's atom first); contacts within 1.17 times their covalent radii and 0.7 Å of both atoms' shortest: Ir–F 1.2 per nm² at 2.25 Å, Ir–Ca 9.6 per nm² at 2.99–3.67 Å", "structure": {"cell_A": [[-7.675, 0.0, 0.0], [-3.837, -10.854, 0.0], [0.0, 0.0, 43.2]], "symbols": "Ca F F Ca F F Ca F F Ca F F Ca F F Ca F F Ca F F Ca F F Ca F F Ca F F Ca F F Ca F F Ca F F Ca F F Ca F F Ca F F Ca F F Ca F F Ca F F Ca F F Ca F F Ca F F Ca F F Ca F F Ca F F Ca F F Ca F F Ca F F Ca F F Ca F F Ca F F Ca F F Ca F F Ca F F Ca F F Ca F F Ca F F Ca F F Ca F F Ca F F Ir Ir Si Si Ir Ir Ir Ir Ir Ir Si Si Ir Ir Ir Ir Ir Ir Si Si Ir Ir Ir Ir Ir Ir Si Si Ir Ir Ir Ir Ir Ir Si Si Ir Ir Ir Ir Ir Ir Si Si Ir Ir Ir Ir Ir Ir Si Si Ir Ir Ir Ir Ir Ir Si Si Ir Ir Ir Ir Ir Ir Si Si Ir Ir Ir Ir", "substrate_atoms": 120, "positions_from_the_learned_potential_A": [[-5.75, -2.71, 6.86], [-7.67, -1.43, 6.68], [-7.67, -4.0, 6.68], [-7.67, -5.43, 8.53], [-5.75, -4.08, 8.64], [-5.75, -1.35, 8.64], [-5.76, -2.71, 10.56], [-7.67, -1.36, 10.52], [-7.67, -4.07, 10.52], [-7.67, -5.43, 12.45], [-5.76, -4.07, 12.45], [-5.76, -1.36, 12.45], [-5.76, -2.71, 14.37], [-7.67, -1.36, 14.37], [-7.67, -4.07, 14.37], [-7.67, -5.43, 16.29], [-5.76, -4.07, 16.29], [-5.76, -1.36, 16.29], [-5.76, -2.71, 18.21], [-7.67, -1.36, 18.21], [-7.67, -4.07, 18.21], [-7.68, -5.42, 20.1], [-5.75, -4.07, 20.2], [-5.76, -1.38, 20.14], [-5.75, -2.75, 22.1], [-7.59, -1.36, 22.09], [-7.76, -4.06, 22.1], [-7.68, -5.45, 23.88], [-5.74, -4.17, 23.9], [-5.75, -1.21, 24.35], [-1.92, -2.71, 6.86], [-3.83, -1.43, 6.68], [-3.83, -4.0, 6.68], [-3.84, -5.43, 8.53], [-1.92, -4.08, 8.64], [-1.92, -1.35, 8.64], [-1.92, -2.71, 10.56], [-3.84, -1.36, 10.52], [-3.84, -4.07, 10.52], [-3.84, -5.43, 12.45], [-1.92, -4.07, 12.45], [-1.92, -1.36, 12.45], [-1.92, -2.71, 14.37], [-3.84, -1.36, 14.37], [-3.84, -4.07, 14.37], [-3.84, -5.43, 16.29], [-1.92, -4.07, 16.29], [-1.92, -1.36, 16.29], [-1.92, -2.71, 18.21], [-3.84, -1.36, 18.21], [-3.84, -4.07, 18.21], [-3.83, -5.42, 20.1], [-1.92, -4.05, 20.14], [-1.92, -1.35, 20.19], [-1.92, -2.66, 22.1], [-3.92, -1.36, 22.08], [-3.74, -4.06, 22.1], [-3.85, -5.46, 23.88], [-1.93, -4.08, 24.32], [-1.92, -1.29, 23.93], [-5.75, -8.14, 6.86], [-7.67, -6.85, 6.68], [-7.67, -9.43, 6.68], [-3.84, -0.0, 8.53], [-5.75, -9.51, 8.64], [-5.75, -6.78, 8.64], [-5.76, -8.14, 10.56], [-7.67, -6.78, 10.52], [-7.67, -9.5, 10.52], [-3.84, 0.0, 12.45], [-5.76, -9.5, 12.45], [-5.76, -6.78, 12.45], [-5.76, -8.14, 14.37], [-7.67, -6.78, 14.37], [-7.67, -9.5, 14.37], [-3.84, 0.0, 16.29], [-5.76, -9.5, 16.29], [-5.76, -6.78, 16.29], [-5.76, -8.14, 18.21], [-7.67, -6.78, 18.21], [-7.67, -9.5, 18.21], [-3.85, -0.0, 20.09], [-5.76, -9.51, 20.12], [-5.76, -6.78, 20.12], [-5.76, -8.17, 22.04], [-7.59, -6.78, 22.06], [-7.68, -9.48, 21.98], [-7.65, -10.79, 23.83], [-5.76, -9.52, 23.89], [-5.76, -6.85, 24.3], [-9.59, -8.14, 6.86], [-3.83, -6.85, 6.68], [-3.83, -9.43, 6.68], [-7.67, -0.0, 8.53], [-9.59, -9.51, 8.64], [-9.59, -6.78, 8.64], [-9.59, -8.14, 10.56], [-3.84, -6.78, 10.52], [-3.84, -9.5, 10.52], [0.0, 0.0, 12.45], [-9.59, -9.5, 12.45], [-9.59, -6.78, 12.45], [-9.59, -8.14, 14.37], [-3.84, -6.78, 14.37], [-3.84, -9.5, 14.37], [-7.67, 0.0, 16.29], [-9.59, -9.5, 16.29], [-9.59, -6.78, 16.29], [-9.59, -8.14, 18.21], [-3.84, -6.78, 18.21], [-3.84, -9.5, 18.21], [-11.5, -10.85, 20.09], [-9.59, -9.5, 20.12], [-9.59, -6.77, 20.17], [-9.59, -8.13, 22.07], [-3.92, -6.78, 22.06], [-3.84, -9.47, 21.98], [-3.85, -10.78, 23.83], [-9.59, -9.52, 23.87], [-9.59, -6.67, 23.87], [-5.24, -5.83, 36.47], [-9.08, -5.84, 36.48], [-3.32, -7.64, 36.52], [-3.33, -4.02, 36.49], [-5.7, -7.64, 34.53], [-4.78, -4.02, 34.52], [-7.16, -5.38, 34.5], [-3.32, -6.28, 34.5], [-9.08, -5.83, 32.55], [-5.24, -5.83, 32.55], [-3.32, -4.02, 32.59], [-3.32, -7.64, 32.51], [-5.69, -4.03, 30.55], [-4.76, -7.63, 30.61], [-3.32, -5.38, 30.57], [-7.16, -6.29, 30.56], [-5.21, -5.9, 28.63], [-9.08, -5.76, 28.62], [-3.31, -7.73, 28.71], [-3.21, -4.04, 28.54], [-5.74, -7.64, 26.51], [-4.72, -4.04, 26.75], [-7.13, -5.35, 26.83], [-3.29, -6.36, 26.8], [-9.08, -9.44, 36.47], [-5.24, -9.46, 36.48], [-3.32, -0.4, 36.52], [-7.16, -7.64, 36.49], [-5.7, -0.4, 34.53], [-8.61, -7.64, 34.52], [-3.32, -9.0, 34.5], [-7.16, -9.89, 34.5], [-5.24, -9.45, 32.55], [-9.08, -9.45, 32.55], [-7.16, -7.64, 32.59], [-3.32, -0.41, 32.51], [-9.54, -7.64, 30.55], [-4.77, -0.4, 30.59], [-7.17, -8.99, 30.54], [-11.01, -9.91, 30.56], [-9.11, -9.54, 28.58], [-5.23, -9.33, 28.58], [-3.32, -0.44, 28.69], [-7.02, -7.62, 28.54], [-5.75, -0.4, 26.53], [-8.53, -7.64, 26.75], [-3.31, -8.95, 26.7], [-7.15, -9.93, 26.79], [-1.4, -2.21, 36.47], [-5.24, -2.22, 36.48], [-7.16, -4.02, 36.52], [-7.16, -0.4, 36.49], [-1.87, -4.02, 34.53], [-0.94, -0.4, 34.52], [-3.32, -1.77, 34.5], [-7.16, -2.66, 34.5], [-5.24, -2.21, 32.55], [-1.4, -2.21, 32.55], [-7.16, -0.41, 32.59], [-7.16, -4.02, 32.51], [-1.87, -0.4, 30.54], [-8.61, -4.03, 30.61], [-7.17, -1.76, 30.56], [-3.33, -2.67, 30.56], [-1.43, -2.31, 28.61], [-5.24, -2.17, 28.61], [-7.16, -3.97, 28.73], [-7.03, -0.43, 28.55], [-1.91, -4.03, 26.53], [-0.9, -0.4, 26.78], [-3.31, -1.73, 26.74], [-7.16, -2.71, 26.77]], "relaxed_positions_A": [[-5.75, -2.71, 6.86], [-7.67, -1.43, 6.68], [-7.67, -4.0, 6.68], [-7.67, -5.43, 8.53], [-5.75, -4.08, 8.64], [-5.75, -1.35, 8.64], [-5.76, -2.71, 10.56], [-7.67, -1.36, 10.52], [-7.67, -4.07, 10.52], [-7.67, -5.43, 12.45], [-5.76, -4.07, 12.45], [-5.76, -1.36, 12.45], [-5.76, -2.71, 14.37], [-7.67, -1.36, 14.37], [-7.67, -4.07, 14.37], [-7.67, -5.43, 16.29], [-5.76, -4.07, 16.29], [-5.76, -1.36, 16.29], [-5.76, -2.71, 18.21], [-7.67, -1.36, 18.21], [-7.67, -4.07, 18.21], [-7.67, -5.42, 20.12], [-5.75, -4.06, 20.19], [-5.76, -1.37, 20.12], [-5.75, -2.72, 22.13], [-7.63, -1.37, 22.02], [-7.75, -4.06, 22.09], [-7.66, -5.46, 23.88], [-5.72, -4.21, 23.86], [-5.76, -1.3, 24.07], [-1.92, -2.71, 6.86], [-3.83, -1.43, 6.68], [-3.83, -4.0, 6.68], [-3.84, -5.43, 8.53], [-1.92, -4.08, 8.64], [-1.92, -1.35, 8.64], [-1.92, -2.71, 10.56], [-3.84, -1.36, 10.52], [-3.84, -4.07, 10.52], [-3.84, -5.43, 12.45], [-1.92, -4.07, 12.45], [-1.92, -1.36, 12.45], [-1.92, -2.71, 14.37], [-3.84, -1.36, 14.37], [-3.84, -4.07, 14.37], [-3.84, -5.43, 16.29], [-1.92, -4.07, 16.29], [-1.92, -1.36, 16.29], [-1.92, -2.71, 18.21], [-3.84, -1.36, 18.21], [-3.84, -4.07, 18.21], [-3.83, -5.42, 20.12], [-1.91, -4.06, 20.12], [-1.92, -1.36, 20.15], [-1.92, -2.67, 22.09], [-3.88, -1.37, 22.02], [-3.74, -4.07, 22.07], [-3.84, -5.48, 23.86], [-1.92, -4.1, 24.3], [-1.93, -1.31, 23.9], [-5.75, -8.14, 6.86], [-7.67, -6.85, 6.68], [-7.67, -9.43, 6.68], [-3.84, -0.0, 8.53], [-5.75, -9.51, 8.64], [-5.75, -6.78, 8.64], [-5.76, -8.14, 10.56], [-7.67, -6.78, 10.52], [-7.67, -9.5, 10.52], [-3.84, 0.0, 12.45], [-5.76, -9.5, 12.45], [-5.76, -6.78, 12.45], [-5.76, -8.14, 14.37], [-7.67, -6.78, 14.37], [-7.67, -9.5, 14.37], [-3.84, 0.0, 16.29], [-5.76, -9.5, 16.29], [-5.76, -6.78, 16.29], [-5.76, -8.14, 18.21], [-7.67, -6.78, 18.21], [-7.67, -9.5, 18.21], [-3.85, -0.0, 20.09], [-5.76, -9.51, 20.11], [-5.75, -6.77, 20.1], [-5.76, -8.17, 22.06], [-7.59, -6.78, 22.03], [-7.69, -9.48, 21.96], [-7.67, -10.83, 23.81], [-5.77, -9.56, 23.83], [-5.76, -6.87, 24.22], [-9.59, -8.14, 6.86], [-3.83, -6.85, 6.68], [-3.83, -9.43, 6.68], [-7.67, -0.0, 8.53], [-9.59, -9.51, 8.64], [-9.59, -6.78, 8.64], [-9.59, -8.14, 10.56], [-3.84, -6.78, 10.52], [-3.84, -9.5, 10.52], [0.0, 0.0, 12.45], [-9.59, -9.5, 12.45], [-9.59, -6.78, 12.45], [-9.59, -8.14, 14.37], [-3.84, -6.78, 14.37], [-3.84, -9.5, 14.37], [-7.67, 0.0, 16.29], [-9.59, -9.5, 16.29], [-9.59, -6.78, 16.29], [-9.59, -8.14, 18.21], [-3.84, -6.78, 18.21], [-3.84, -9.5, 18.21], [-11.5, -10.86, 20.09], [-9.59, -9.5, 20.1], [-9.59, -6.77, 20.15], [-9.59, -8.14, 22.06], [-3.92, -6.79, 22.03], [-3.83, -9.48, 21.96], [-3.85, -10.82, 23.81], [-9.61, -9.54, 23.86], [-9.57, -6.68, 23.81], [-5.25, -5.83, 36.46], [-9.09, -5.84, 36.46], [-3.33, -7.64, 36.51], [-3.34, -4.02, 36.47], [-5.72, -7.64, 34.51], [-4.79, -4.02, 34.5], [-7.17, -5.39, 34.48], [-3.34, -6.28, 34.48], [-9.09, -5.83, 32.54], [-5.25, -5.83, 32.53], [-3.33, -4.03, 32.57], [-3.33, -7.64, 32.49], [-5.75, -4.03, 30.55], [-4.76, -7.64, 30.58], [-3.35, -5.37, 30.56], [-7.18, -6.31, 30.55], [-5.22, -5.87, 28.6], [-9.11, -5.79, 28.59], [-3.33, -7.69, 28.66], [-3.25, -4.04, 28.54], [-5.75, -7.63, 26.53], [-4.7, -4.06, 26.7], [-7.16, -5.35, 26.82], [-3.28, -6.34, 26.76], [-9.09, -9.45, 36.46], [-5.25, -9.46, 36.46], [-3.33, -0.4, 36.51], [-7.17, -7.64, 36.47], [-5.72, -0.4, 34.51], [-8.63, -7.64, 34.5], [-3.34, -9.0, 34.48], [-7.17, -9.9, 34.48], [-5.26, -9.45, 32.54], [-9.09, -9.45, 32.53], [-7.17, -7.64, 32.57], [-3.33, -0.41, 32.49], [-9.59, -7.64, 30.54], [-4.76, -0.41, 30.57], [-7.19, -8.98, 30.53], [-11.02, -9.92, 30.55], [-9.11, -9.51, 28.58], [-5.23, -9.35, 28.55], [-3.35, -0.42, 28.64], [-7.06, -7.63, 28.53], [-5.77, -0.38, 26.6], [-8.51, -7.64, 26.7], [-3.33, -8.94, 26.68], [-7.14, -9.92, 26.75], [-1.41, -2.21, 36.46], [-5.25, -2.22, 36.46], [-7.17, -4.02, 36.51], [-7.17, -0.4, 36.47], [-1.88, -4.02, 34.51], [-0.95, -0.41, 34.5], [-3.34, -1.77, 34.48], [-7.17, -2.66, 34.48], [-5.26, -2.21, 32.54], [-1.42, -2.22, 32.53], [-7.17, -0.41, 32.57], [-7.17, -4.03, 32.49], [-1.92, -0.4, 30.52], [-8.6, -4.04, 30.59], [-7.2, -1.75, 30.56], [-3.35, -2.69, 30.55], [-1.44, -2.31, 28.58], [-5.25, -2.18, 28.59], [-7.18, -3.93, 28.67], [-7.08, -0.42, 28.56], [-1.91, -3.99, 26.55], [-0.87, -0.42, 26.74], [-3.34, -1.72, 26.71], [-7.14, -2.7, 26.7]], "largest_force_eV_per_A": 0.051}, "run_times": ["structure search with the learned potential PET-MAD and D3 (192 atoms): 374 s on 16 vCPUs (AMD EPYC).", "r²SCAN+rVV10 potentials and edges of a bulk crystal in our DFT code (3 atoms): 9 s on 16 vCPUs (Intel Xeon).", "HSE06 band edges of a bulk crystal in our DFT code (3 atoms): 5 s on 16 vCPUs (Intel Xeon).", "r²SCAN+rVV10 relaxation of a slab in our DFT code, 5 runs (72 to 192 atoms): 78 to 723 s each on 16 vCPUs (AMD EPYC).", "r²SCAN+rVV10 single point of a slab in our DFT code, 2 runs (192 atoms): 352 to 456 s each on 60 vCPUs (AMD EPYC, Intel Xeon).", "r²SCAN+rVV10 single point of a slab in our DFT code, 3 runs (72 to 120 atoms): 100 to 176 s each on 16 vCPUs (AMD EPYC, Intel Xeon)."]}